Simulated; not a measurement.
{"title": "O dissolved in TiSi, between its sites and at its vacancies", "series": ["Light impurities in TiSi, at Si vacancies", "Light impurities in TiSi, at Ti vacancies", "Light impurities in TiSi, between the sites", "O in silicides, at vacancies", "O in silicides, between the sites"], "method": "Plane-wave PAW DFT in VASP 6.6.1, in a neutral periodic cell of the ideal crystal, of fixed size, with no spin–orbit coupling. The supercells have no spin, though PBEsol tested the guest's main structures for a moment. The learned potentials PET-MAD-S 1.6 and PET-OMat-S 1.0 proposed structures and shaped the optimiser's steps, and give none of the values. r²SCAN relaxed them with quicker settings: a coarse 2×2×2 k-mesh, a smearing of 0.2 eV, a cutoff of 400 eV, and softer PAW datasets, some with fewer semicore shells. Those also gave the guest's force constants, by central differences with the host held still. Its final energies are single points at 500 eV, with the recommended or harder datasets, on a 5×5×5 mesh in the coarse mesh's density (Harris's energy), extrapolated from a smearing of 0.1 eV to none. For those each structure was given any symmetry that it had within 0.1 Å, and stretched to those datasets' lattice, which was relaxed at 800 eV. r²SCAN+rVV10, PBEsol and RPBE gave single points at those structures on the coarse mesh, stretched to each one's own lattice (for r²SCAN+rVV10 only to first order, by the pressure), and take r²SCAN's correction for the mesh and its force constants. Each relaxed its own gases and elements.", "search": "Each potential relaxed the guest from starts all over the crystal and within 2.8 Å of each vacancy, and shook the lowest forms. Forms with a neighbour of another element in the vacancy, and the guest at that neighbour's site, were also sought. r²SCAN screened the unlike low ones by single points, and relaxed the likeliest. A lower form can be missed, and the guest meets no other defect or guest. Twenty random cases were searched again, harder and from another seed but with the same potentials. They gave no lower interstitial, and one trap that was 0.04 eV lower. ", "definitions": "A solution energy is that of putting one guest atom in the crystal, in the lowest form found, and is positive where that costs energy. It's static unless it has the zero-point energies, of the guest and the gas alone. At a vacancy the guest may take the empty site or lie beside it, and the removed atom joins its own pure element (diamond-cubic Si; hexagonal close-packed Ti), so those energies are lower in a crystal that is poor in that element, and the sites are not for one equilibrium. A binding energy is that gained when an interstitial guest meets a vacancy that is already there. A solubility is the guests per host atom in equilibrium with 1 bar of each named gas, for an ideal gas and guests that don't meet. Above about −2 it only says how far the guest's activity must fall for the solution to be dilute, and any compound that the guest forms with the host would cap it. Values at a temperature count the guest's own harmonic vibrations and its equivalent places, but not the host's vibrations, expansion, melting or changes of phase, which can be worth a decade or two. A relaxation volume is the defect's swelling of the crystal at a fixed shape: the rise in the cell's pressure times its volume, over the bulk modulus for an even scaling of the perfect crystal. A free crystal's can differ much where the crystal is anisotropic or its atoms shift under pressure, and a small one even in sign. The strain energy is roughly what the even swelling would release, and hasn't been taken off.", "known_errors": "We found no sound measurement for this sort of guest and host, so these values are unchecked. In tests, a still finer mesh moved solution and binding energies by up to 0.07 eV (6%) in eight cases, harder datasets at 600 eV by up to 0.04 eV (1%) in six, and a self-consistent density moved five solution energies by up to 0.03 eV (1%). Seventeen metals' vacancies were within 3% of a second program's. The fine mesh's own correction can be 0.6 eV (20 to 60%), so the other methods, which borrow it, aren't wholly independent. The cell's size wasn't tested. Relaxation volumes come from the coarse mesh, and were up to 12% off for five interstitials, and probably about 20% for copper's vacancy, though one doubtful test gave 50%.", "host": {"name": "TiSi", "structure": "FeB type", "space_group": "Pnma (62)", "r²SCAN lattice constants, Å": [6.513, 3.634, 4.994], "r²SCAN bulk modulus, under a uniform stretch with no relaxation, GPa": 155, "supercell": "96 sites, about 12 Å or more from their images", "formation energy, eV per atom": {"r²SCAN": -0.8, "r²SCAN+rVV10": -0.82, "PBEsol": -0.85, "RPBE": -0.74}, "r²SCAN mean Bader charges, e": {"Ti": 1.23, "Si": -1.23}}, "forms": {"as an interstitial": {"solution energy, eV": {"from O₂ gas": {"static": {"r²SCAN": -1.31, "r²SCAN+rVV10": -1.41, "PBEsol": -1.37, "RPBE": -0.83}, "with zero-point energies": {"r²SCAN": -1.27, "r²SCAN+rVV10": -1.36, "PBEsol": -1.35, "RPBE": -0.78}}, "from H₂O, leaving H₂": {"static": {"r²SCAN": 1.17, "r²SCAN+rVV10": 1.08, "PBEsol": 1.26, "RPBE": 1.53}, "with zero-point energies": {"r²SCAN": 0.97, "r²SCAN+rVV10": 0.87, "PBEsol": 1.04, "RPBE": 1.34}}}, "agreement": "r²SCAN, r²SCAN+rVV10, PBEsol and RPBE put the static solution energy from O₂ gas from -1.41 to -0.83 eV, a spread of 44% of r²SCAN's value.", "log₁₀ of the solubility in this form": {"under O₂": {"100 °C": {"r²SCAN": 12.6, "r²SCAN+rVV10": 13.8, "PBEsol": 13.5, "RPBE": 6.2}, "400 °C": {"r²SCAN": 4.9, "r²SCAN+rVV10": 5.6, "PBEsol": 5.4, "RPBE": 1.4}, "800 °C": {"r²SCAN": 1.4, "r²SCAN+rVV10": 1.8, "PBEsol": 1.8, "RPBE": -0.8}}, "under H₂O and H₂": {"100 °C": {"r²SCAN": -15.7, "r²SCAN+rVV10": -14.5, "PBEsol": -16.9, "RPBE": -20.6}, "400 °C": {"r²SCAN": -9.6, "r²SCAN+rVV10": -8.9, "PBEsol": -10.3, "RPBE": -12.3}, "800 °C": {"r²SCAN": -6.7, "r²SCAN+rVV10": -6.2, "PBEsol": -7.0, "RPBE": -8.3}}}, "r²SCAN's lowest form": {"form": "The guest lies 1.49 Å from the nearest site, which is one of Si.", "guest's nearest atoms' distances, Å": {"Si": [1.69], "Ti": [1.99, 2.0, 2.03]}, "guest's Bader charge, e": -1.56, "guest's Bader volume, Å³": 9.7, "quanta of the guest's vibrations, meV": [56, 67, 69], "relaxation volume, Å³": 10.1, "strain energy of the fixed cell, eV": 0.03, "atoms around the guest (x y z from it, Å)": "Si -0.36 1.25 1.07; Ti 0.61 1.12 -1.52; Ti -1.83 -0.78 -0.22; Ti 1.60 -0.73 1.03; Si -0.91 -0.72 2.49; Si -0.31 -2.56 0.96; Si -0.90 -0.73 -2.67; Si 2.45 -0.73 -1.57; Ti 0.58 -2.57 -1.49; Si 2.97 1.12 -0.11; Ti -1.76 2.98 -0.16; Ti 1.52 2.95 1.04"}, "other low forms": [{"static energy over that form, eV": {"r²SCAN": 0.11, "r²SCAN+rVV10": 0.09, "PBEsol": -0.05, "RPBE": 0.03}, "in r²SCAN": {"form": "The guest lies 1.91 Å from the nearest site, which is one of Ti.", "guest's nearest atoms' distances, Å": {"Ti": [1.98, 1.99, 2.06, 2.06], "Si": [2.45, 2.45]}, "guest's Bader charge, e": -1.34, "guest's Bader volume, Å³": 9.0, "quanta of the guest's vibrations, meV": [42, 43, 68], "relaxation volume, Å³": 8.4, "strain energy of the fixed cell, eV": 0.02, "atoms around the guest (x y z from it, Å)": "Ti 1.97 0.00 0.15; Ti -1.42 0.00 1.40; Ti -0.40 1.72 -1.06; Ti -0.40 -1.72 -1.06; Si 0.53 1.90 1.46; Si 0.53 -1.90 1.46; Si 1.11 0.00 -2.38; Si -2.40 0.00 -1.24; Si 1.06 0.00 2.81; Si -2.82 1.81 0.27; Si -2.82 -1.81 0.27"}}]}, "at the Si vacancy": {"lone vacancy's formation energy, eV": {"r²SCAN": 2.84, "r²SCAN+rVV10": 2.94, "PBEsol": 3.0, "RPBE": 2.55}, "solution energy, with the making of the vacancy, eV": {"from O₂ gas": {"static": {"r²SCAN": -1.7, "r²SCAN+rVV10": -1.75, "PBEsol": -1.51, "RPBE": -1.23}, "with zero-point energies": {"r²SCAN": -1.68, "r²SCAN+rVV10": -1.73, "PBEsol": -1.49, "RPBE": -1.21}}, "from H₂O, leaving H₂": {"static": {"r²SCAN": 0.79, "r²SCAN+rVV10": 0.73, "PBEsol": 1.13, "RPBE": 1.13}, "with zero-point energies": {"r²SCAN": 0.56, "r²SCAN+rVV10": 0.5, "PBEsol": 0.9, "RPBE": 0.91}}}, "binding energy, eV": {"static": {"r²SCAN": 3.22, "r²SCAN+rVV10": 3.29, "PBEsol": 3.14, "RPBE": 2.95}, "with zero-point energies": {"r²SCAN": 3.24, "r²SCAN+rVV10": 3.32, "PBEsol": 3.14, "RPBE": 2.97}}, "agreement": "r²SCAN, r²SCAN+rVV10, PBEsol and RPBE put the static binding energy from 2.95 to 3.29 eV, a spread of 11% of r²SCAN's value.", "log₁₀ of the vacancies per host atom that would trap half of the guests": {"100 °C": {"r²SCAN": -44.0, "r²SCAN+rVV10": -45.0, "PBEsol": -42.8, "RPBE": -40.2}, "400 °C": {"r²SCAN": -24.5, "r²SCAN+rVV10": -25.1, "PBEsol": -23.8, "RPBE": -22.4}, "800 °C": {"r²SCAN": -15.5, "r²SCAN+rVV10": -15.8, "PBEsol": -15.0, "RPBE": -14.1}}, "in r²SCAN": {"form": "The guest lies 0.8 Å from the nearest site, which is one of Si. Site with no atom of its own within 0.7 Å: Si (0.8 Å from the guest).", "guest's nearest atoms' distances, Å": {"Ti": [1.89, 2.23, 2.23, 2.33, 2.33]}, "guest's Bader charge, e": -1.32, "guest's Bader volume, Å³": 11.1, "quanta of the guest's vibrations, meV": [33, 36, 71], "relaxation volume, Å³": -4.2, "strain energy of the fixed cell, eV": 0.01, "atoms around the guest (x y z from it, Å)": "Ti 0.72 0.00 -1.75; Ti -1.49 1.63 -0.32; Ti -1.49 -1.63 -0.32; Ti 1.46 1.63 0.80; Ti 1.46 -1.63 0.80; Si -0.79 1.75 2.23; Si -0.79 -1.75 2.23; Si 3.12 0.00 -0.32; Si -0.78 1.81 -2.79; Si -0.78 -1.81 -2.79; Ti -2.65 0.00 2.17; Si -3.45 0.00 -0.25; Ti 0.63 0.00 3.41"}}, "at the Ti vacancy": {"lone vacancy's formation energy, eV": {"r²SCAN": 3.41, "r²SCAN+rVV10": 3.51, "PBEsol": 3.43, "RPBE": 3.1}, "solution energy, with the making of the vacancy, eV": {"from O₂ gas": {"static": {"r²SCAN": 1.1, "r²SCAN+rVV10": 1.08, "PBEsol": 1.06, "RPBE": 1.3}, "with zero-point energies": {"r²SCAN": 1.12, "r²SCAN+rVV10": 1.1, "PBEsol": 1.08, "RPBE": 1.32}}, "from H₂O, leaving H₂": {"static": {"r²SCAN": 3.59, "r²SCAN+rVV10": 3.56, "PBEsol": 3.7, "RPBE": 3.66}, "with zero-point energies": {"r²SCAN": 3.36, "r²SCAN+rVV10": 3.33, "PBEsol": 3.47, "RPBE": 3.44}}}, "binding energy, eV": {"static": {"r²SCAN": 1.0, "r²SCAN+rVV10": 1.03, "PBEsol": 1.0, "RPBE": 0.97}, "with zero-point energies": {"r²SCAN": 1.02, "r²SCAN+rVV10": 1.05, "PBEsol": 1.01, "RPBE": 0.99}}, "agreement": "r²SCAN, r²SCAN+rVV10, PBEsol and RPBE put the static binding energy from 0.97 to 1.03 eV, a spread of 6% of r²SCAN's value.", "log₁₀ of the vacancies per host atom that would trap half of the guests": {"100 °C": {"r²SCAN": -14.2, "r²SCAN+rVV10": -14.6, "PBEsol": -14.1, "RPBE": -13.7}, "400 °C": {"r²SCAN": -8.1, "r²SCAN+rVV10": -8.3, "PBEsol": -8.0, "RPBE": -7.7}, "800 °C": {"r²SCAN": -5.3, "r²SCAN+rVV10": -5.4, "PBEsol": -5.2, "RPBE": -5.0}}, "in r²SCAN": {"form": "The guest lies 1.63 Å from the nearest site, which is one of Ti. Site with no atom of its own within 0.7 Å: Ti (1.6 Å from the guest).", "guest's nearest atoms' distances, Å": {"Si": [1.77], "Ti": [2.05, 2.09]}, "guest's Bader charge, e": -1.46, "guest's Bader volume, Å³": 11.4, "quanta of the guest's vibrations, meV": [44, 46, 54], "relaxation volume, Å³": 1.5, "strain energy of the fixed cell, eV": 0.0, "atoms around the guest (x y z from it, Å)": "Si 0.37 1.35 1.07; Ti -0.74 1.40 -1.31; Ti -1.68 -0.36 1.19; Ti -0.65 -2.03 -1.22; Si 0.28 -2.22 1.23; Si 0.83 -0.35 -2.50; Si 0.81 -0.40 2.68; Si -2.64 -0.37 -1.40; Si -3.11 1.44 0.08"}}}, "run_times": ["a perfect crystal, relaxed in r²SCAN in VASP, 4 runs (2 to 8 atoms): 74 to 1,187 s each on 32 vCPUs (AMD EPYC, Intel Xeon).", "a perfect crystal, relaxed in PBEsol in VASP, 3 runs (2 to 8 atoms): 35 to 664 s each on 32 vCPUs (AMD EPYC).", "a perfect crystal, relaxed in RPBE in VASP, 3 runs (2 to 8 atoms): 33 to 858 s each on 32 vCPUs (AMD EPYC, Intel Xeon).", "a perfect crystal, relaxed in r²SCAN+rVV10 in VASP, 3 runs (2 to 8 atoms): 77 to 810 s each on 32 vCPUs (AMD EPYC, Intel Xeon).", "a reference gas, relaxed in r²SCAN in VASP, with its vibrations, 3 runs (2 to 3 atoms): 197 to 478 s each on 16 vCPUs (AMD EPYC).", "a reference gas, relaxed in PBEsol in VASP, with its vibrations, 3 runs (2 to 3 atoms): 195 to 297 s each on 16 vCPUs (AMD EPYC, Intel Xeon).", "a reference gas, relaxed in RPBE in VASP, with its vibrations, 3 runs (2 to 3 atoms): 90 to 297 s each on 16 vCPUs (AMD EPYC, Intel Xeon).", "a reference gas, relaxed in r²SCAN+rVV10 in VASP, with its vibrations, 3 runs (2 to 3 atoms): 550 to 1,077 s each on 16 vCPUs (AMD EPYC).", "single points in r²SCAN and r²SCAN+rVV10 in VASP, with Bader charges by critic2, and r²SCAN's levels on the fine mesh, 9 runs (95 to 97 atoms): 2,287 to 12,359 s each on 32 vCPUs (AMD EPYC, Intel Xeon).", "a PBEsol single point in VASP, on the coarse mesh, 9 runs (95 to 97 atoms): 454 to 862 s each on 16 vCPUs (AMD EPYC, Intel Xeon).", "a RPBE single point in VASP, on the coarse mesh, 9 runs (95 to 97 atoms): 429 to 880 s each on 16 vCPUs (AMD EPYC, Intel Xeon).", "a search for forms and paths with the learned potential PET-MAD-S 1.6, which only proposes structures (97 atoms): 1,415 s on 8 vCPUs (AMD EPYC).", "a search for forms and paths with the learned potential PET-OMat-S 1.0, which only proposes structures (97 atoms): 638 s on 8 vCPUs (AMD EPYC).", "the choice of the next runs, with any further paths from the learned potential PET-MAD-S 1.6, 5 runs: 2 to 3 s each on 4 vCPUs (AMD EPYC, Intel Xeon).", "a r²SCAN single point in VASP, to screen a proposed structure, 39 runs (95 to 97 atoms): 367 to 1,311 s each on 16 vCPUs (AMD EPYC, Intel Xeon).", "a r²SCAN relaxation in VASP, with the guest's force constants, 7 runs (96 to 97 atoms): 1,254 to 3,432 s each on 32 vCPUs (AMD EPYC, Intel Xeon).", "a r²SCAN search for a saddle in VASP, with the guest's force constants and a descent to its ends, 3 runs (97 atoms): 2,876 to 8,048 s each on 32 vCPUs (AMD EPYC, Intel Xeon).", "PBEsol single points in VASP, with and without spin, 4 runs (96 to 97 atoms): 972 to 1,787 s each on 16 vCPUs (AMD EPYC).", "a search for single sites' forms with the learned potential PET-MAD-S 1.6, which only proposes structures, 2 runs (95 atoms): 378 to 454 s each on 4 vCPUs (AMD EPYC).", "a search for single sites' forms with the learned potential PET-OMat-S 1.0, which only proposes structures, 2 runs (95 atoms): 264 to 297 s each on 4 vCPUs (AMD EPYC).", "a r²SCAN relaxation in VASP, 2 runs (95 atoms): 628 to 1,103 s each on 32 vCPUs (AMD EPYC, Intel Xeon).", "a search for the guest's forms at a vacancy with the learned potential PET-MAD-S 1.6, which only proposes structures, 4 runs (96 atoms): 180 to 444 s each on 8 vCPUs (AMD EPYC).", "a search for the guest's forms at a vacancy with the learned potential PET-OMat-S 1.0, which only proposes structures, 2 runs (96 atoms): 118 to 142 s each on 8 vCPUs (AMD EPYC)."]}